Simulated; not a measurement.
{"series": "Clusters of 4 atoms on TiN(111), with a full layer of O in the places of the next N", "what_changes": "the metal", "about": "These values are gathered from the members' own records, and the series may have further members that aren't given here. A pair of members is compared in the methods that have both. The methods disagree on it if two put it in opposite orders, each by more than any stated margin, and it's otherwise too close to tell if one is within that margin. Signs are counted likewise. A percentage is null where the mean size is within the margin. Agreement between methods doesn't show that they're right.", "quantities": [{"quantity": "heaped less flat, for the whole cluster (positive if flat is lower), in eV", "methods_and_checks": ["Slab DFT in our DFT code, on the lowest flat and heaped clusters that a search with learned potentials and DFT found. Each semilocal method relaxed those, and any hybrid's or VASP's values are single points. A positive binding is a gain. One that breaks or much stretches a bond of the slab counts as reacted, and is used only where no other was found, or where most clusters react. A cluster is heaped if an atom sits on top of others, or stands over 1.2 Å above one and clearly further from the slab, so an upright one counts. Any other is called flat, and can be tilted, puckered or even three-dimensional. Either may be a saddle. This method missed our own marks against measurements. In r²SCAN+rVV10, dimers' binding on metals had a median error of 47% (0.09 eV; always guessing the measured median gives 34%), too strong in 6 of 14, with the right sign in 10 of 11 changes over 0.1 eV. Lone atoms' binding, nearly all on metals, had a median error of 26% (0.53 eV; always guessing the measured median gives 15%), too strong in 21 of 26, with the right sign in 48 of 62 changes over 0.1 eV. Whether the flat cluster of six is the lower gave the observed wetting in 50 of 59 pairs, and wrongly said 'wets' in 9 and 'does not wet' in 0, while guessing that metals alone are wetted gets 50. No nitride, silica or passivated face was among these. The search can miss a form's lowest cluster, and the slab, its mesh or a sheet's cell can be too small. A search of twice the effort from another seed, on 25 random pairs whose surface mostly stays intact, ended over 0.1 eV lower for 8 of 129 structures and as much higher for 1 (by at most 1.2 eV, or 11% of that one's binding against free atoms). It found 6 forms that the first hadn't, and missed 3. With a denser mesh (and a metal one layer thicker) or a wider sheet, the binding per atom of 12 clusters of four against free atoms moved by at most 0.09 eV (2%). Heaped less flat moved by at most 0.11 eV (10% of its mean size), but for one case whose new search missed the lowest heap, by 2.0 eV."], "members": [{"member": "Ag", "r²SCAN+rVV10": -0.5}, {"member": "Al", "note": "Its own record lists doubts.", "r²SCAN+rVV10": -0.44, "RPBE": -0.44, "PBEsol": -0.29}, {"member": "Co", "note": "Its own record lists doubts.", "r²SCAN+rVV10": -0.43, "RPBE": -0.06}, {"member": "Cu", "r²SCAN+rVV10": -0.43, "RPBE": -0.68, "PBEsol": -0.5}, {"member": "Fe", "note": "Its own record lists doubts.", "r²SCAN+rVV10": -0.27, "RPBE": -0.12}, {"member": "In", "r²SCAN+rVV10": 0.83, "PBEsol": 0.6}, {"member": "Ir", "note": "Its flat form's atoms differ in height by 1.2 Å, so that form isn't a level layer. Its own record lists doubts.", "r²SCAN+rVV10": -0.78, "PBEsol": -0.87}, {"member": "Mg", "r²SCAN+rVV10": 1.15, "RPBE": 0.73, "PBEsol": 1.08}, {"member": "Mn", "r²SCAN+rVV10": 0.54, "RPBE": 0.0, "PBEsol": 0.34}, {"member": "Mo", "r²SCAN+rVV10": 0.56, "RPBE": 0.32, "PBEsol": -0.28}, {"member": "Nb", "note": "Its flat form's atoms differ in height by 0.9 Å, so that form isn't a level layer. A reacted structure lies 1.7 eV lower in r²SCAN+rVV10. Its own record lists doubts.", "r²SCAN+rVV10": -0.8, "RPBE": -1.18, "PBEsol": -1.14}, {"member": "Ni", "note": "Its own record lists doubts.", "r²SCAN+rVV10": -0.29, "RPBE": -0.85}, {"member": "Pd", "note": "Its own record lists doubts.", "r²SCAN+rVV10": -1.08, "RPBE": -1.24, "PBEsol": -1.06}, {"member": "Rh", "note": "Its own record lists doubts.", "r²SCAN+rVV10": -0.2, "RPBE": -0.68, "PBEsol": -0.37}, {"member": "Ru", "note": "Its own record lists doubts.", "r²SCAN+rVV10": 0.11, "RPBE": 0.32, "PBEsol": 0.81}, {"member": "Sb", "note": "Its flat form's atoms differ in height by 1.0 Å, so that form isn't a level layer.", "r²SCAN+rVV10": -1.0, "RPBE": -1.56, "PBEsol": -0.87}, {"member": "Sn", "note": "Its own record lists doubts.", "r²SCAN+rVV10": 1.29, "RPBE": 0.82, "PBEsol": 1.07}, {"member": "Ti", "note": "A reacted structure lies 0.3 eV lower in r²SCAN+rVV10. Its own record lists doubts.", "r²SCAN+rVV10": 0.89, "PBEsol": 1.1}, {"member": "W", "note": "Its own record lists doubts.", "r²SCAN+rVV10": 0.54, "RPBE": 0.25, "PBEsol": 0.04}, {"member": "Zn", "note": "Its own record lists doubts.", "r²SCAN+rVV10": 0.76, "RPBE": 0.51, "PBEsol": 0.57}], "agreement": {"margin": 0.05, "RPBE against r²SCAN+rVV10": {"on_each_member's_sign": {"agree": 15, "disagree": 0, "too_close_to_tell": 1}, "on_each_pair's_order": {"agree": 101, "disagree": 10, "too_close_to_tell": 9}, "mean_difference": -0.242, "mean_absolute_difference_as_percent_of_the_mean_size": 53.9, "mean_absolute_difference_in_changes_between_members_as_percent_of_their_mean_size": 38.4}, "PBEsol against r²SCAN+rVV10": {"on_each_member's_sign": {"agree": 14, "disagree": 1, "too_close_to_tell": 1}, "on_each_pair's_order": {"agree": 101, "disagree": 8, "too_close_to_tell": 11}, "mean_difference": -0.107, "mean_absolute_difference_as_percent_of_the_mean_size": 36.2, "mean_absolute_difference_in_changes_between_members_as_percent_of_their_mean_size": 38.8}}}, {"quantity": "binding per atom, against lone adatoms, in eV", "methods_and_checks": ["Slab DFT in our DFT code, on the lowest flat and heaped clusters that a search with learned potentials and DFT found. Each semilocal method relaxed those, and any hybrid's or VASP's values are single points. A positive binding is a gain. One that breaks or much stretches a bond of the slab counts as reacted, and is used only where no other was found, or where most clusters react. A cluster is heaped if an atom sits on top of others, or stands over 1.2 Å above one and clearly further from the slab, so an upright one counts. Any other is called flat, and can be tilted, puckered or even three-dimensional. Either may be a saddle. This method missed our own marks against measurements. In r²SCAN+rVV10, dimers' binding on metals had a median error of 47% (0.09 eV; always guessing the measured median gives 34%), too strong in 6 of 14, with the right sign in 10 of 11 changes over 0.1 eV. Lone atoms' binding, nearly all on metals, had a median error of 26% (0.53 eV; always guessing the measured median gives 15%), too strong in 21 of 26, with the right sign in 48 of 62 changes over 0.1 eV. Whether the flat cluster of six is the lower gave the observed wetting in 50 of 59 pairs, and wrongly said 'wets' in 9 and 'does not wet' in 0, while guessing that metals alone are wetted gets 50. No nitride, silica or passivated face was among these. The search can miss a form's lowest cluster, and the slab, its mesh or a sheet's cell can be too small. A search of twice the effort from another seed, on 25 random pairs whose surface mostly stays intact, ended over 0.1 eV lower for 8 of 129 structures and as much higher for 1 (by at most 1.2 eV, or 11% of that one's binding against free atoms). It found 6 forms that the first hadn't, and missed 3. With a denser mesh (and a metal one layer thicker) or a wider sheet, the binding per atom of 12 clusters of four against free atoms moved by at most 0.09 eV (2%). Heaped less flat moved by at most 0.11 eV (10% of its mean size), but for one case whose new search missed the lowest heap, by 2.0 eV."], "members": [{"member": "Ag", "r²SCAN+rVV10": 0.64, "RPBE": 0.59, "PBEsol": 0.71}, {"member": "Al", "note": "Its own record lists doubts.", "r²SCAN+rVV10": -0.14, "RPBE": -0.04, "PBEsol": -0.08}, {"member": "Au", "note": "A reacted structure lies 0.5 eV lower in r²SCAN+rVV10. Its own record lists doubts.", "r²SCAN+rVV10": 1.54, "PBEsol": 1.54}, {"member": "Co", "note": "Its own record lists doubts.", "r²SCAN+rVV10": 0.14, "RPBE": 0.33}, {"member": "Cu", "r²SCAN+rVV10": 0.63, "RPBE": 0.78, "PBEsol": 0.58}, {"member": "Fe", "note": "Its own record lists doubts.", "r²SCAN+rVV10": 0.17, "RPBE": 0.22}, {"member": "In", "r²SCAN+rVV10": -0.24, "PBEsol": -0.26}, {"member": "Ir", "note": "Its flat form's atoms differ in height by 1.2 Å, so that form isn't a level layer. Its own record lists doubts.", "r²SCAN+rVV10": 2.5, "RPBE": 2.72, "PBEsol": 2.6}, {"member": "Mg", "r²SCAN+rVV10": -0.35, "RPBE": -0.35, "PBEsol": -0.38}, {"member": "Mn", "r²SCAN+rVV10": -0.02, "RPBE": -0.13, "PBEsol": -0.19}, {"member": "Mo", "r²SCAN+rVV10": 0.67, "RPBE": 0.69, "PBEsol": 0.47}, {"member": "Nb", "note": "Its flat form's atoms differ in height by 0.9 Å, so that form isn't a level layer. A reacted structure lies 1.7 eV lower in r²SCAN+rVV10. Its own record lists doubts.", "r²SCAN+rVV10": -0.08, "RPBE": -0.11, "PBEsol": -0.19}, {"member": "Ni", "note": "Its own record lists doubts.", "r²SCAN+rVV10": 0.55, "RPBE": 0.67}, {"member": "Pd", "note": "Its own record lists doubts.", "r²SCAN+rVV10": 0.73, "RPBE": 0.77, "PBEsol": 0.7}, {"member": "Pt", "note": "A reacted structure lies 0.7 eV lower in r²SCAN+rVV10. Its own record lists doubts.", "r²SCAN+rVV10": 1.89, "PBEsol": 1.85}, {"member": "Rh", "note": "Its own record lists doubts.", "r²SCAN+rVV10": 0.82, "RPBE": 1.11, "PBEsol": 0.58}, {"member": "Ru", "note": "Its own record lists doubts.", "r²SCAN+rVV10": 0.72, "RPBE": 1.07, "PBEsol": 0.87}, {"member": "Sb", "note": "Its flat form's atoms differ in height by 1.0 Å, so that form isn't a level layer.", "r²SCAN+rVV10": 1.77, "RPBE": 1.91, "PBEsol": 1.62}, {"member": "Sn", "note": "Its own record lists doubts.", "r²SCAN+rVV10": -0.02, "RPBE": -0.07, "PBEsol": -0.15}, {"member": "Ti", "note": "A reacted structure lies 0.3 eV lower in r²SCAN+rVV10. Its own record lists doubts.", "r²SCAN+rVV10": -0.7, "PBEsol": -0.75}, {"member": "W", "note": "Its own record lists doubts.", "r²SCAN+rVV10": 1.06, "RPBE": 1.0, "PBEsol": 0.72}, {"member": "Zn", "note": "Its own record lists doubts.", "r²SCAN+rVV10": 0.83, "RPBE": 0.28, "PBEsol": 0.79}], "agreement": {"margin": 0.04, "PBEsol against r²SCAN+rVV10": {"on_each_member's_sign": {"agree": 17, "disagree": 0, "too_close_to_tell": 2}, "on_each_pair's_order": {"agree": 150, "disagree": 9, "too_close_to_tell": 12}, "mean_difference": -0.0642, "mean_absolute_difference_as_percent_of_the_mean_size": 12.9, "mean_absolute_difference_in_changes_between_members_as_percent_of_their_mean_size": 14.4}, "RPBE against r²SCAN+rVV10": {"on_each_member's_sign": {"agree": 15, "disagree": 0, "too_close_to_tell": 3}, "on_each_pair's_order": {"agree": 128, "disagree": 12, "too_close_to_tell": 13}, "mean_difference": 0.0456, "mean_absolute_difference_as_percent_of_the_mean_size": 21.3, "mean_absolute_difference_in_changes_between_members_as_percent_of_their_mean_size": 27.1}}}, {"quantity": "energy per atom over the bulk metal, in eV", "methods_and_checks": ["Slab DFT in our DFT code, on the lowest flat and heaped clusters that a search with learned potentials and DFT found. Each semilocal method relaxed those, and any hybrid's or VASP's values are single points. A positive binding is a gain. One that breaks or much stretches a bond of the slab counts as reacted, and is used only where no other was found, or where most clusters react. A cluster is heaped if an atom sits on top of others, or stands over 1.2 Å above one and clearly further from the slab, so an upright one counts. Any other is called flat, and can be tilted, puckered or even three-dimensional. Either may be a saddle. This method missed our own marks against measurements. In r²SCAN+rVV10, dimers' binding on metals had a median error of 47% (0.09 eV; always guessing the measured median gives 34%), too strong in 6 of 14, with the right sign in 10 of 11 changes over 0.1 eV. Lone atoms' binding, nearly all on metals, had a median error of 26% (0.53 eV; always guessing the measured median gives 15%), too strong in 21 of 26, with the right sign in 48 of 62 changes over 0.1 eV. Whether the flat cluster of six is the lower gave the observed wetting in 50 of 59 pairs, and wrongly said 'wets' in 9 and 'does not wet' in 0, while guessing that metals alone are wetted gets 50. No nitride, silica or passivated face was among these. The search can miss a form's lowest cluster, and the slab, its mesh or a sheet's cell can be too small. A search of twice the effort from another seed, on 25 random pairs whose surface mostly stays intact, ended over 0.1 eV lower for 8 of 129 structures and as much higher for 1 (by at most 1.2 eV, or 11% of that one's binding against free atoms). It found 6 forms that the first hadn't, and missed 3. With a denser mesh (and a metal one layer thicker) or a wider sheet, the binding per atom of 12 clusters of four against free atoms moved by at most 0.09 eV (2%). Heaped less flat moved by at most 0.11 eV (10% of its mean size), but for one case whose new search missed the lowest heap, by 2.0 eV."], "members": [{"member": "Ag", "r²SCAN+rVV10": 1.25, "RPBE": 0.9, "PBEsol": 1.28}, {"member": "Al", "note": "Its own record lists doubts.", "r²SCAN+rVV10": 0.14, "RPBE": 0.19, "PBEsol": 0.16}, {"member": "Au", "note": "A reacted structure lies 0.5 eV lower in r²SCAN+rVV10. Its own record lists doubts.", "r²SCAN+rVV10": 1.68, "PBEsol": 1.66}, {"member": "Co", "note": "Its own record lists doubts.", "r²SCAN+rVV10": 1.89, "RPBE": 1.94}, {"member": "Cu", "r²SCAN+rVV10": 1.51, "RPBE": 1.18, "PBEsol": 1.49}, {"member": "Fe", "note": "Its own record lists doubts.", "r²SCAN+rVV10": 1.8, "RPBE": 1.75}, {"member": "Ir", "note": "Its flat form's atoms differ in height by 1.2 Å, so that form isn't a level layer. Its own record lists doubts.", "r²SCAN+rVV10": 3.44, "RPBE": 2.91, "PBEsol": 3.52}, {"member": "Mg", "r²SCAN+rVV10": -0.6, "RPBE": -0.36, "PBEsol": -0.53}, {"member": "Mo", "r²SCAN+rVV10": 2.66, "RPBE": 2.45, "PBEsol": 2.66}, {"member": "Nb", "note": "Its flat form's atoms differ in height by 0.9 Å, so that form isn't a level layer. A reacted structure lies 1.7 eV lower in r²SCAN+rVV10. Its own record lists doubts.", "r²SCAN+rVV10": 1.89, "RPBE": 1.78, "PBEsol": 1.79}, {"member": "Ni", "note": "Its own record lists doubts.", "r²SCAN+rVV10": 1.78, "RPBE": 1.55}, {"member": "Pd", "note": "Its own record lists doubts.", "r²SCAN+rVV10": 1.89, "RPBE": 1.47, "PBEsol": 1.97}, {"member": "Pt", "note": "A reacted structure lies 0.7 eV lower in r²SCAN+rVV10. Its own record lists doubts.", "r²SCAN+rVV10": 2.43, "RPBE": 2.01, "PBEsol": 2.53}, {"member": "Rh", "note": "Its own record lists doubts.", "r²SCAN+rVV10": 2.64, "RPBE": 2.27, "PBEsol": 2.81}, {"member": "Ru", "note": "Its own record lists doubts.", "r²SCAN+rVV10": 3.06, "RPBE": 2.8, "PBEsol": 3.18}, {"member": "Ti", "note": "A reacted structure lies 0.3 eV lower in r²SCAN+rVV10. Its own record lists doubts.", "r²SCAN+rVV10": 0.33, "PBEsol": 0.24}, {"member": "W", "note": "Its own record lists doubts.", "r²SCAN+rVV10": 3.42, "RPBE": 3.13, "PBEsol": 3.38}, {"member": "Zn", "note": "Its own record lists doubts.", "r²SCAN+rVV10": 0.69, "RPBE": 0.45, "PBEsol": 0.73}], "agreement": {"margin": 0.04, "RPBE against r²SCAN+rVV10": {"on_each_member's_sign": {"agree": 16, "disagree": 0}, "on_each_pair's_order": {"agree": 111, "disagree": 2, "too_close_to_tell": 7}, "mean_difference": -0.217, "mean_absolute_difference_as_percent_of_the_mean_size": 13.3, "mean_absolute_difference_in_changes_between_members_as_percent_of_their_mean_size": 18.4}, "PBEsol against r²SCAN+rVV10": {"on_each_member's_sign": {"agree": 15, "disagree": 0}, "on_each_pair's_order": {"agree": 102, "disagree": 0, "too_close_to_tell": 3}, "mean_difference": 0.0293, "mean_absolute_difference_as_percent_of_the_mean_size": 3.5, "mean_absolute_difference_in_changes_between_members_as_percent_of_their_mean_size": 6.2}}}]}